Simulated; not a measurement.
{"series": "Ordered monolayers: R = dodecyl; bare Cu(111); 4.55 molecules per nm²", "what_changes": "the head", "about": "These values are gathered from the members' own records, and the series may have further members that aren't given here. A pair of members is compared in the methods that have both. The methods disagree on it if two put it in opposite orders, each by more than any stated margin, and it's otherwise too close to tell if one is within that margin. Signs are counted likewise. A percentage is null where the mean size is within the margin. Agreement between methods doesn't show that they're right.", "quantities": [{"quantity": "the energy of the equation, per molecule, in eV", "methods_and_checks": ["Plane-wave PAW DFT in VASP 6.6.1, at 0 K with no vibrations. rev-vdW-DF2 relaxed the structures, and r²SCAN+rVV10, optB88-vdW and BEEF-vdW are single points on those. These calculations missed our marks against measured monolayers, as their changes of work function are off by 69 to 87%, mostly too negative, and their energies are unchecked. A second, harder search of 55 random layers found a packing over 0.1 eV lower for 3 of them, by up to 0.3 eV (16%). It moved their changes of work function, which depend strongly on the packing, by about 0.14 eV (12%) on average, and by up to 1.6 eV."], "members": [{"member": "R–COOH → RCOO* + ½ H₂", "rev-vdW-DF2": -1.56, "r²SCAN+rVV10": -1.76, "optB88-vdW": -2.08, "BEEF-vdW": -1.22}, {"member": "R–C≡CH → RCC* + ½ H₂", "rev-vdW-DF2": -1.62, "r²SCAN+rVV10": -1.89, "optB88-vdW": -2.01, "BEEF-vdW": -1.01}, {"member": "R–OH → RO* + ½ H₂", "rev-vdW-DF2": -1.16, "r²SCAN+rVV10": -1.35, "optB88-vdW": -1.63, "BEEF-vdW": -0.71}, {"member": "R–PO(OH)₂ → RPO₃* + H₂", "rev-vdW-DF2": -1.55, "r²SCAN+rVV10": -1.88, "optB88-vdW": -2.16, "BEEF-vdW": -0.96}, {"member": "R–PO(OH)₂ → RPO₃H* + ½ H₂", "rev-vdW-DF2": -2.24, "r²SCAN+rVV10": -2.55, "optB88-vdW": -2.8, "BEEF-vdW": -1.45}, {"member": "R–SH → RS* + ½ H₂", "rev-vdW-DF2": -2.05, "r²SCAN+rVV10": -2.26, "optB88-vdW": -2.45, "BEEF-vdW": -1.48}, {"member": "R–SO₃H → RSO₃* + ½ H₂", "rev-vdW-DF2": -1.91, "r²SCAN+rVV10": -2.23, "optB88-vdW": -2.48, "BEEF-vdW": -1.4}], "agreement": {"margin": 0.1, "all methods": {"on_each_member's_sign": {"agree": 7, "disagree": 0}, "on_each_pair's_order": {"agree": 15, "disagree": 2, "too_close_to_tell": 4}}, "r²SCAN+rVV10 against rev-vdW-DF2": {"on_each_member's_sign": {"agree": 7, "disagree": 0}, "on_each_pair's_order": {"agree": 17, "disagree": 0, "too_close_to_tell": 4}, "mean_difference": -0.261, "mean_absolute_difference_as_percent_of_the_mean_size": 15.1, "mean_absolute_difference_in_changes_between_members_as_percent_of_their_mean_size": 16.6}, "optB88-vdW against rev-vdW-DF2": {"on_each_member's_sign": {"agree": 7, "disagree": 0}, "on_each_pair's_order": {"agree": 17, "disagree": 0, "too_close_to_tell": 4}, "mean_difference": -0.503, "mean_absolute_difference_as_percent_of_the_mean_size": 29.1, "mean_absolute_difference_in_changes_between_members_as_percent_of_their_mean_size": 23.7}, "BEEF-vdW against rev-vdW-DF2": {"on_each_member's_sign": {"agree": 7, "disagree": 0}, "on_each_pair's_order": {"agree": 15, "disagree": 0, "too_close_to_tell": 6}, "mean_difference": 0.551, "mean_absolute_difference_as_percent_of_the_mean_size": 31.9, "mean_absolute_difference_in_changes_between_members_as_percent_of_their_mean_size": 38.1}}}, {"quantity": "the change of work function, in eV", "methods_and_checks": ["Plane-wave PAW DFT in VASP 6.6.1, at 0 K with no vibrations. rev-vdW-DF2 relaxed the structures, and r²SCAN+rVV10, optB88-vdW and BEEF-vdW are single points on those. These calculations missed our marks against measured monolayers, as their changes of work function are off by 69 to 87%, mostly too negative, and their energies are unchecked. A second, harder search of 55 random layers found a packing over 0.1 eV lower for 3 of them, by up to 0.3 eV (16%). It moved their changes of work function, which depend strongly on the packing, by about 0.14 eV (12%) on average, and by up to 1.6 eV."], "members": [{"member": "R–COOH → RCOO* + ½ H₂", "rev-vdW-DF2": -1.07, "r²SCAN+rVV10": -1.12, "optB88-vdW": -0.98, "BEEF-vdW": -0.88}, {"member": "R–C≡CH → RCC* + ½ H₂", "rev-vdW-DF2": -2.02, "r²SCAN+rVV10": -2.11, "optB88-vdW": -1.95, "BEEF-vdW": -1.88}, {"member": "R–OH → RO* + ½ H₂", "rev-vdW-DF2": -1.64, "r²SCAN+rVV10": -1.66, "optB88-vdW": -1.56, "BEEF-vdW": -1.49}, {"member": "R–PO(OH)₂ → RPO₃* + H₂", "rev-vdW-DF2": -1.17, "r²SCAN+rVV10": -1.16, "optB88-vdW": -1.13, "BEEF-vdW": -0.93}, {"member": "R–PO(OH)₂ → RPO₃H* + ½ H₂", "rev-vdW-DF2": -1.04, "r²SCAN+rVV10": -1.09, "optB88-vdW": -0.96, "BEEF-vdW": -0.87}, {"member": "R–SH → RS* + ½ H₂", "rev-vdW-DF2": -1.1, "r²SCAN+rVV10": -1.12, "optB88-vdW": -1.0, "BEEF-vdW": -0.93}, {"member": "R–SO₃H → RSO₃* + ½ H₂", "rev-vdW-DF2": -1.45, "r²SCAN+rVV10": -1.5, "optB88-vdW": -1.42, "BEEF-vdW": -1.26}], "agreement": {"margin": 0.3, "all methods": {"on_each_member's_sign": {"agree": 7, "disagree": 0}, "on_each_pair's_order": {"agree": 13, "disagree": 0, "too_close_to_tell": 8}}, "r²SCAN+rVV10 against rev-vdW-DF2": {"on_each_member's_sign": {"agree": 7, "disagree": 0}, "on_each_pair's_order": {"agree": 13, "disagree": 0, "too_close_to_tell": 8}, "mean_difference": -0.0386, "mean_absolute_difference_as_percent_of_the_mean_size": 3.1, "mean_absolute_difference_in_changes_between_members_as_percent_of_their_mean_size": 8.8}, "optB88-vdW against rev-vdW-DF2": {"on_each_member's_sign": {"agree": 7, "disagree": 0}, "on_each_pair's_order": {"agree": 13, "disagree": 0, "too_close_to_tell": 8}, "mean_difference": 0.07, "mean_absolute_difference_as_percent_of_the_mean_size": 5.2, "mean_absolute_difference_in_changes_between_members_as_percent_of_their_mean_size": 7.2}, "BEEF-vdW against rev-vdW-DF2": {"on_each_member's_sign": {"agree": 7, "disagree": 0}, "on_each_pair's_order": {"agree": 13, "disagree": 0, "too_close_to_tell": 8}, "mean_difference": 0.179, "mean_absolute_difference_as_percent_of_the_mean_size": 13.2, "mean_absolute_difference_in_changes_between_members_as_percent_of_their_mean_size": 9.0}}}]}